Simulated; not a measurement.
{"formula": "YIr2In5", "space_group": "Immm", "property": "plasma frequency and Fermi velocity", "method": {"name": "r²SCAN", "program": "The DFT code and BoltzTraP2 26.3.1", "known_error": "In our tests on 28 metals, its plasma frequencies missed the measured ones by 13% in the median and were mostly too high, most of all in the magnets Fe and FeSn, at 1.7 and 2.6 times the measured."}, "notes": ["BoltzTraP2 interpolated the bands from 524 irreducible k-points. The sums over the Fermi surface are at 300 K, without spin–orbit coupling. The plasma frequency is Drude's, unscreened. All electrons are taken to have one mean free path λ, which isn't calculated. Correlations that make electrons heavier are left out."], "structure": {"cell": {"a": 3.963, "b": 8.584, "c": 10.213}, "sites": [["Y", "2a", 0, 0, 0], ["Ir", "4j", 0.5, 0, 0.2352], ["In", "2d", 0.5, 0, 0.5], ["In", "8l", 0, 0.1967, 0.3467]], "relaxed_in": "r²SCAN", "starting_structure": "a guess, made by putting other elements into a known structure and scaling its cell"}, "values": {"plasma_frequency_eV": 4.13, "rms_fermi_velocity_1e5_m_per_s": 6.28, "resistivity_times_mean_free_path_1e-16_ohm_m2": 19.2, "lowest_plasma_frequency_eV": 3.76, "highest_plasma_frequency_eV": 4.71, "resistivity_times_mean_free_path_along_best_axis_1e-16_ohm_m2": 14.7, "resistivity_times_mean_free_path_along_worst_axis_1e-16_ohm_m2": 23.7}, "ground_state": {"method": "r²SCAN", "program": "dft", "energy_above_hull_meV_per_atom": 97, "magnetic_order": "none"}, "notes_on_the_results": {"notes": ["The plasma frequency is 4.71 eV along a, 3.85 along c and 3.76 along b, with a root mean square of 4.13. On their own k-mesh, these sums have 0.36 states per eV and atom at the Fermi level.", "The resistivity times λ is 14.7 × 10⁻¹⁶ Ω m² along a, 21.6 along b and 23.7 along c, with a harmonic mean of 19.2."]}, "run_times": {"this_property": ["r²SCAN single point with band energies (8 atoms, 288 k-points, bands at 78 k-points): 17 s on 4 vCPUs (AMD EPYC).", "r²SCAN single point with band energies, 4 runs (8 atoms, 288 k-points): from 11 s (bands at 192 k-points) to 17 s (bands at 320 k-points) on 16 vCPUs (AMD EPYC), summing to 61 s.", "BoltzTraP2, band interpolation and Boltzmann transport, 3 runs (8 atoms): from 5 s (5 bands, 78 irreducible k-points) to 6 s (6 bands, 524 irreducible k-points) on 4 vCPUs (AMD EPYC), summing to 17 s.", "Together these used 19 vCPU-minutes."]}}